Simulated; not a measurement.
{"property": "nucleation of a metal on a surface: a small cluster, flat against heaped", "metal": "Pd", "atoms": 2, "substrate": "Ru(0001)", "series": ["Pd clusters on Ru(0001), by the number of atoms", "Clusters of 2 atoms on Ru(0001), by the metal", "Clusters of 2 Pd atoms, by the substrate"], "slab": "The slab was cut from the bulk crystal, and its lowest 32 atoms are held. Its cell has 64 atoms.", "method": "Plane-wave PAW DFT, with a dipole correction, a 3×3 k-mesh and 0.15 eV of Gaussian smearing, from which the energies are extrapolated to none. r²SCAN+rVV10 (cutoff 450 eV) chose the structures. RPBE (420 eV) and PBEsol (420 eV) relaxed those again wherever they give a value, with no wider search. Each of these has its own lattice constant, with r²SCAN+rVV10's c/a. In the DFT code each final energy had a search for lower electronic states with collinear spins, which doesn't try every magnetic order. There is no spin–orbit, zero-point or thermal term, and no vibrations were calculated. The free atom is in each method's lowest state, which needn't be the real atom's.", "search": "The learned potentials PET-MAD-S v1.6.0 and PET-OMat-S v1.0.0 (with D3) relaxed 200 random, grown and altered starts, and any that split or came within 4.3 Å of its periodic image was dropped. r²SCAN+rVV10 at 450 eV on a 2×2 k-mesh shifted off Γ began to relax 5 of their low structures, and went on with 3, of which 1 had the full settings. A potential also chose some of the relaxations' steps, but every structure here ends on DFT's own forces (at most 0.06 eV/Å, or 0.08 in the other relaxed methods).", "definitions": "A cluster is heaped if an atom sits on top of others, or stands over 1.2 Å above one and clearly further from the slab, so an upright one counts. Any other is called flat, and can be tilted, puckered or even three-dimensional. Either may be a saddle. One under which a bond of the slab has parted counts apart, as reacted. Reactions, alloying and defects weren't searched for. But for their difference, the energies are of the lower of flat and heaped, and a positive binding is a gain.", "known_errors": "This method missed our own marks against measurements. In r²SCAN+rVV10, dimers' binding on metals had a median error of 47% (0.09 eV; always guessing the measured median gives 34%), too strong in 6 of 14, with the right sign in 10 of 11 changes over 0.1 eV. Lone atoms' binding, nearly all on metals, had a median error of 26% (0.53 eV; always guessing the measured median gives 15%), too strong in 21 of 26, with the right sign in 48 of 62 changes over 0.1 eV. Whether the flat cluster of six is the lower gave the observed wetting in 50 of 59 pairs, and wrongly said 'wets' in 9 and 'does not wet' in 0, while guessing that metals alone are wetted gets 50. No nitride, silica or passivated face was among these. A search of twice the effort from another seed, on 25 random pairs of this sort, ended over 0.1 eV lower for 8 of 129 structures and as much higher for 1 (by at most 1.2 eV, or 11% of that one's binding against free atoms). It found 6 forms that the first hadn't, and missed 3. With a denser mesh (and a metal one layer thicker) or a wider sheet, the binding per atom of 12 clusters of four against free atoms moved by at most 0.09 eV (2%). Heaped less flat moved by at most 0.11 eV (10% of its mean size), but for one case whose new search missed the lowest heap, by 2.0 eV.", "doubts": ["Bulk Pd is magnetic in r²SCAN+rVV10 and RPBE, which the real metal isn't."], "energies_eV": {"binding per atom, against lone adatoms": {"r²SCAN+rVV10": 0.12, "RPBE": 0.07, "PBEsol": 0.13}, "binding of the last atom, against a lone adatom": {"r²SCAN+rVV10": 0.23, "RPBE": 0.14, "PBEsol": 0.25}, "energy per atom over the bulk metal": {"r²SCAN+rVV10": 0.22, "RPBE": -0.05, "PBEsol": 0.21}, "binding per atom, against free atoms": {"r²SCAN+rVV10": 4.22, "RPBE": 3.14, "PBEsol": 4.23}}, "agreement_on_the_sign": {"binding per atom, against lone adatoms": "all 3 methods agree"}, "forms_not_found": {"heaped": "The potentials' search gave no heaped structure, so DFT tried none."}, "structures_in_r²SCAN+rVV10": {"surface_cell_ang": [[10.79, 0.0], [5.39, 9.34]], "flat": {"shape": "a line", "raised_atoms": 0, "distances_between_neighbours_ang": [2.75], "each_atom's_nearest_in_the_slab_ang": ["Ru 2.57, Ru 2.61, Ru 2.61", "Ru 2.57, Ru 2.61, Ru 2.61"], "heights_over_the_clean_slab's_highest_atom_but_H_ang": [2.07, 2.07], "largest_move_of_a_slab_atom_but_H_ang": 0.05, "bader_charge_e": -0.32, "atoms'_Hirshfeld_moments_muB": [0.0, 0.0], "moment_of_the_cell_muB": 0.0, "work_function_eV": 4.67, "binding_within_the_cluster_lifted_off_and_frozen_eV": 1.29, "binding_of_that_frozen_cluster_to_the_slab_eV": 7.16, "distance_to_its_periodic_image_ang": 8.0, "atoms_from_its_middle_ang": ["Pd -0.69 1.19 0.00", "Pd 0.69 -1.19 0.00"], "nearest_slab_atoms_ang": ["Ru -0.66 -1.95 -2.06", "Ru -2.02 0.40 -2.06", "Ru -0.62 2.78 -2.06", "Ru 2.10 -1.93 -2.06", "Ru 0.75 0.43 -2.04"]}}, "lone_adatom": {"binding_against_the_free_atom_eV": {"r²SCAN+rVV10": 4.11, "RPBE": 3.07, "PBEsol": 4.11}, "in_r²SCAN+rVV10": {"each_atom's_nearest_in_the_slab_ang": ["Ru 2.58, Ru 2.58, Ru 2.58"], "heights_over_the_clean_slab's_highest_atom_but_H_ang": [2.03], "largest_move_of_a_slab_atom_but_H_ang": 0.05, "bader_charge_e": -0.16, "atoms'_Hirshfeld_moments_muB": [0.0], "moment_of_the_cell_muB": 0.0, "work_function_eV": 4.82}}, "free_atom's_unpaired_electrons": {"r²SCAN+rVV10": 0.0, "RPBE": 0.0, "PBEsol": 0.0}, "bulk_metal_cohesive_energy_eV": {"r²SCAN+rVV10": 4.44, "RPBE": 3.09, "PBEsol": 4.44}, "clean_slab_in_r²SCAN+rVV10": {"work_function_eV": 5.15}, "run_times": ["search for a cluster's structures on the learned potential PET-MAD-S v1.6.0, 2 runs (65 to 66 atoms): 106 to 195 s each on 8 vCPUs (AMD EPYC, Intel Xeon).", "search for a cluster's structures on the learned potential PET-OMat-S v1.0.0, 2 runs (65 to 66 atoms): 48 to 136 s each on 8 vCPUs (Intel Xeon).", "r²SCAN+rVV10 points of a first look at a cluster (first steps chosen on PET-MAD-S v1.6.0, corrected to them), in the DFT code, 4 runs (65 to 66 atoms): 99 to 153 s each on 8 vCPUs (AMD EPYC, Intel Xeon).", "r²SCAN+rVV10 points of a first look at a cluster (first steps chosen on PET-OMat-S v1.0.0, corrected to them), in the DFT code, 5 runs (65 to 66 atoms): 76 to 261 s each on 8 vCPUs (AMD EPYC, Intel Xeon).", "r²SCAN+rVV10 points that relax a cluster, with the search for lower states (first steps chosen on PET-MAD-S v1.6.0, corrected to them), in the DFT code, 2 runs (65 to 66 atoms): 730 to 932 s each on 16 vCPUs (AMD EPYC, Intel Xeon).", "RPBE points that relax a cluster, with the search for lower states (first steps chosen on PET-MAD-S v1.6.0, corrected to them), in the DFT code, 2 runs (65 to 66 atoms): 274 to 337 s each on 16 vCPUs (AMD EPYC, Intel Xeon).", "PBEsol points that relax a cluster, with the search for lower states (first steps chosen on PET-MAD-S v1.6.0, corrected to them), in the DFT code, 2 runs (65 to 66 atoms): 189 to 257 s each on 16 vCPUs (AMD EPYC, AMD EPYC 9R45).", "r²SCAN+rVV10 single points of a cluster lifted off its slab, with the search for lower states, in the DFT code (2 atoms): 53 s on 8 vCPUs (AMD EPYC 9755).", "r²SCAN+rVV10 relaxation of a bulk metal in the DFT code, 2 runs (1 to 2 atoms): 9 to 12 s each on 8 vCPUs (AMD EPYC).", "r²SCAN+rVV10 relaxation of a clean slab (64 atoms): 989 s on 16 vCPUs (AMD EPYC).", "test of whether clusters break a slab's bonds, on the learned potential PET-MAD-S v1.6.0 (68 atoms): 116 s on 4 vCPUs (AMD EPYC).", "test of whether clusters break a slab's bonds, on the learned potential PET-OMat-S v1.0.0 (68 atoms): 58 s on 4 vCPUs (AMD EPYC).", "RPBE relaxation of a bulk metal in the DFT code, 2 runs (1 to 2 atoms): 8 to 12 s each on 8 vCPUs (AMD EPYC).", "RPBE relaxation of a clean slab, 2 runs (64 atoms): 16 to 204 s each on 16 vCPUs (AMD EPYC).", "PBEsol relaxation of a bulk metal in the DFT code, 2 runs (1 to 2 atoms): 7 to 8 s each on 8 vCPUs (AMD EPYC).", "PBEsol relaxation of a clean slab, 2 runs (64 atoms): 16 to 181 s each on 16 vCPUs (AMD EPYC).", "r²SCAN+rVV10 single point of a clean slab, with the search for lower states, in the DFT code (64 atoms): 909 s on 16 vCPUs (AMD EPYC).", "r²SCAN+rVV10 states of a free atom in the DFT code (1 atoms): 108 s on 8 vCPUs (AMD EPYC).", "RPBE single point of a clean slab, with the search for lower states, in the DFT code (64 atoms): 220 s on 16 vCPUs (AMD EPYC).", "RPBE states of a free atom in the DFT code (1 atoms): 18 s on 8 vCPUs (AMD EPYC).", "PBEsol single point of a clean slab, with the search for lower states, in the DFT code (64 atoms): 203 s on 16 vCPUs (AMD EPYC).", "PBEsol states of a free atom in the DFT code (1 atoms): 14 s on 8 vCPUs (AMD EPYC)."]}